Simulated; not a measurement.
{"formula": "MgV3Ru4", "space_group": "P4/mmm", "property": "orbital make-up of the electronic states", "method": {"name": "r²SCAN, with Löwdin's projections of the states", "program": "our DFT code", "known_error": "In our tests on 61 crystals, our DFT code and VASP agreed within 0.05 eV on a centre and 1 point on a share nine times in ten, but another choice of orbitals often changes a share by 10 to 60% of itself, and typically moves a centre by 0.1 eV, or by 0.3 for an early metal's d and 0.7 for a metal's p."}, "notes": ["Our DFT code projects the states on free atoms' orbitals, made orthogonal by Löwdin's method, and our own script averages over energy, so counts and shares are approximate.", "A shell's centre is the mean energy of the middle 80% of its filled states, over all its element's atoms, and its marks are the means around their 10% and 90% points. Its count includes its share of the bonds, so a formally empty shell has one too.", "Energies are from the Fermi level, and states are counted down to −12 eV, or −17 for V 3d. A shell may have gaps between its marks, so its centre is a mean and needn't be a level. Weight in a distant band can pull a mark far out, and the centre too.", "Densities of states are of both spins, and are converged to about 5%, except beside narrow peaks and in dips. Those at the Fermi level are averaged over about 0.1 eV, so beside a steep edge they take in its tail.", "The rest of the states lies in shells that aren't named, such as most elements' outer s, or in no orbital, as between the atoms. Most metals' empty p shells aren't projected on, so their neighbours' counts and shares take in part of that weight."], "caution": "The crystal's structure or ground state is in some doubt; see the notes after the results.", "values": {"filled_shells": {"V 3d": {"electrons_per_atom": 3.8, "centre_eV": -2.94, "lower_mark_eV": -5.0, "upper_mark_eV": -0.7}, "Ru 4d": {"electrons_per_atom": 7.4, "centre_eV": -3.26, "lower_mark_eV": -5.1, "upper_mark_eV": -1.4}}, "states_at_the_fermi_level_per_eV_per_atom": 0.64, "mean_states_per_eV_per_atom_in_ranges_from_the_fermi_level": {"−1.5 to 0 eV": 0.55, "−0.3 to 0 eV": 0.51, "0 to 0.3 eV": 0.93, "0 to 1.5 eV": 1.54}, "shares_at_the_fermi_level_percent": {"V 3d": 65, "Ru 4d": 27, "the rest": 7}, "states_at_the_fermi_level_per_eV_per_atom_of_its_element": {"V 3d": 1.12, "Ru 4d": 0.35}}, "structure": {"cell": {"a": 2.995, "c": 12.28}, "sites": [["Mg", "1a", 0, 0, 0], ["V", "1b", 0, 0, 0.5], ["V", "2g", 0, 0, 0.2498], ["Ru", "2h", 0.5, 0.5, 0.1438], ["Ru", "2h", 0.5, 0.5, 0.3801]], "relaxed_in": "r²SCAN", "starting_structure": "a guess, made by putting other elements into another crystal's structure, and relaxing or resizing it with learned potentials"}, "ground_state": {"method": "r²SCAN", "program": "our DFT code", "energy_above_hull_meV_per_atom": 4, "magnetic_order": "ferromagnetic", "kind_of_order_is_decided_in_this_method": false}, "notes_on_the_results": {"notes": ["Within 1.5 eV of the Fermi level the density of states, per eV and atom and averaged over about 0.1 eV, is highest (2.09) at +0.90 eV. Within 1.5 eV of the Fermi level it is lowest (0.25) at −0.50 eV.", "The remaining notes are on the crystal's structure and ground state.", "The magnetic order is undecided, since the lowest states are too close to rank with confidence. DFT often gives a metal weak moments that the real one lacks, so this one's may not be real."]}, "run_times": {"this_property": ["Our DFT code, r²SCAN single point with density of states (8 atoms, 432 k-points, 2,904-point k-mesh for the density of states, spin-polarised): 41 s on 16 vCPUs (AMD EPYC)."]}}